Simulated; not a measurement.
{"formula": "FrSH", "space_group": "I4/m", "property": "orbital make-up of the electronic states", "method": {"name": "r²SCAN+rVV10, with Löwdin's projections of the states", "program": "our DFT code", "known_error": "In our tests on 61 crystals, our DFT code and VASP agreed within 0.05 eV on a centre and 1 point on a share nine times in ten, but another choice of orbitals often changes a share by 10 to 60% of itself, and typically moves a centre by 0.1 eV, or by 0.3 for an early metal's d and 0.7 for a metal's p."}, "notes": ["Our DFT code projects the states on free atoms' orbitals, made orthogonal by Löwdin's method, and our own script averages over energy, so counts and shares are approximate.", "A shell's centre is the mean energy of the middle 80% of its filled states, over all its element's atoms, and its marks are the means around their 10% and 90% points. Its count includes its share of the bonds, so a formally empty shell has one too.", "Energies are from the valence-band top, and states are counted down to −12 eV, or −17 for S 3p. A shell may have gaps between its marks, so its centre is a mean and needn't be a level. Weight in a distant band can pull a mark far out, and the centre too.", "The shares of the highest filled and the lowest empty state are means over any states that are degenerate with them. Those within 0.3 eV can differ, since a flatter band nearby can outweigh that state.", "The values leave out spin–orbit coupling.", "The remaining notes are on the crystal's structure and ground state.", "Nearly all the compounds of Fr from which the hull is built are copies of like elements' compounds, so a missing competing phase is likelier than usual.", "The gap in r²SCAN+rVV10 is typically 20 to 30% too narrow, by our tests."], "caution": "Some of these results are doubtful; see the notes after them.", "structure": {"cell": {"a": 8.334, "c": 9.235}, "sites": [["Fr", "4d", 0, 0.5, 0.25], ["Fr", "4e", 0, 0, 0.2301], ["H", "8h", 0.2612, 0.4163, 0], ["S", "8h", 0.2538, 0.7398, 0]], "relaxed_in": "r²SCAN+rVV10", "starting_structure": "a guess, made by putting other elements into another crystal's structure, with its cell estimated from like compounds, by learned potentials and a fit to DFT's volumes"}, "values": {"filled_shells": {"H 1s": {"electrons_per_atom": 0.8, "centre_eV": -6.75, "lower_mark_eV": -11.9, "upper_mark_eV": -3.7}, "S 3p": {"electrons_per_atom": 5.0, "centre_eV": -1.12, "lower_mark_eV": -4.2, "upper_mark_eV": -0.2}}, "shares_within_0.3_eV_of_the_valence_band_top_percent": {"S 3p": 95, "the rest": 5}, "shares_within_0.3_eV_of_the_conduction_band_bottom_percent": {"H 1s": 15, "S 3p": 13, "the rest": 72}, "shares_of_the_highest_filled_state_percent": {"S 3p": 95, "the rest": 5}, "shares_of_the_lowest_empty_state_percent": {"H 1s": 4, "S 3p": 3, "the rest": 93}}, "ground_state": {"method": "r²SCAN+rVV10", "program": "our DFT code", "energy_above_hull_meV_per_atom": 0, "magnetic_order": "none"}, "notes_on_the_results": {"notes": ["The rest of the states lies in shells that aren't named, such as most elements' outer s, or in no orbital, as between the atoms. At the conduction-band bottom it is so large that the named shells are a poor description. Most metals' empty p shells aren't projected on, so their neighbours' counts and shares take in part of that weight."]}, "run_times": {"this_property": ["Our DFT code, r²SCAN+rVV10 single point with density of states (12 atoms, 5×5×5 k-mesh, 10×10×10 k-mesh for the density of states): 27 s on 16 vCPUs (Intel Xeon)."]}}